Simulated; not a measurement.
{"formula": "SrReH9", "space_group": "P6_3/mmc", "property": "orbital make-up of the electronic states", "method": {"name": "r²SCAN, with Löwdin's projections of the states", "program": "our DFT code", "known_error": "In our tests on 61 crystals, our DFT code and VASP agreed within 0.05 eV on a centre and 1 point on a share nine times in ten, but another choice of orbitals often changes a share by 10 to 60% of itself, and typically moves a centre by 0.1 eV, or by 0.3 for an early metal's d and 0.7 for a metal's p."}, "notes": ["Our DFT code projects the states on free atoms' orbitals, made orthogonal by Löwdin's method, and our own script averages over energy, so counts and shares are approximate.", "A shell's centre is the mean energy of the middle 80% of its filled states, over all its element's atoms, and its marks are the means around their 10% and 90% points. Its count includes its share of the bonds, so a formally empty shell has one too.", "Energies are from the valence-band top, and states are counted down to −12 eV. A shell may have gaps between its marks, so its centre is a mean and needn't be a level. Weight in a distant band can pull a mark far out, and the centre too.", "The shares of the highest filled and the lowest empty state are means over any states that are degenerate with them. Those within 0.3 eV can differ, since a flatter band nearby can outweigh that state.", "The rest of the states lies in shells that aren't named, such as most elements' outer s, or in no orbital, as between the atoms. Most metals' empty p shells aren't projected on, so their neighbours' counts and shares take in part of that weight.", "The empty d shell of Sr is projected on for the shares, and not for the counts.", "The d shell of Sr is wide enough to take in part of the neighbours' states, so its weight in the filled states can be too high.", "These states are calculated without spin–orbit coupling, which would split Re 5d.", "The remaining notes are on the crystal's structure and ground state.", "The gap in r²SCAN is typically 20 to 30% too narrow, by our tests.", "With spin–orbit coupling a gap in r²SCAN is usually too narrow, so it needn't be nearer the real one than the gap without."], "values": {"filled_shells": {"Re 5d": {"electrons_per_atom": 6.1, "centre_eV": -2.05, "lower_mark_eV": -3.0, "upper_mark_eV": -0.8}, "H 1s": {"electrons_per_atom": 1.2, "centre_eV": -2.16, "lower_mark_eV": -5.2, "upper_mark_eV": -0.7}}, "shares_within_0.3_eV_of_the_valence_band_top_percent": {"H 1s": 82, "Re 5d": 12, "Sr 4d": 3, "the rest": 3}, "shares_within_0.3_eV_of_the_conduction_band_bottom_percent": {"Re 5d": 47, "Sr 4d": 35, "H 1s": 16, "the rest": 3}, "shares_of_the_highest_filled_state_percent": {"H 1s": 90, "Re 5d": 7, "the rest": 3}, "shares_of_the_lowest_empty_state_percent": {"Re 5d": 52, "Sr 4d": 32, "H 1s": 14, "the rest": 2}}, "structure": {"cell": {"a": 5.006, "c": 9.219}, "sites": [["Sr", "2a", 0, 0, 0], ["Re", "2c", "1/3", "2/3", 0.25], ["H", "6h", 0.1426, 0.2852, 0.25], ["H", "12k", 0.4724, 0.9448, 0.1203]], "relaxed_in": "r²SCAN", "starting_structure": "a guess, made by putting other elements into another crystal's structure, and relaxing or resizing it with learned potentials"}, "ground_state": {"method": "r²SCAN", "program": "our DFT code", "energy_above_hull_meV_per_atom": 0, "magnetic_order": "none"}, "run_times": {"this_property": ["Our DFT code, r²SCAN single point with density of states, 2 runs (22 atoms, 108 k-points, 1,014-point k-mesh for the density of states): 10 to 13 s each on 16 vCPUs (Intel Xeon).", "Of these, the runs added for the analysis of the shells (methods run: r²SCAN) used 2.7 vCPU-minutes.", "Of these, the runs added for the analysis of the band edges (methods run: r²SCAN) used 3.5 vCPU-minutes.", "A calculation may also rest on runs that weren't added for it."]}}